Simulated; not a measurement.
{"series": "Competing phases: a (hkl) superlattice of rock-salt MgO and CaO, with 2 and 2 planes of cations in turn, stress-free", "what_changes": "the layers' plane", "about": "These values are gathered from the members' own records, and the series may have further members that aren't given here. A pair of members is compared in the methods that have both. The methods disagree on it if two put it in opposite orders, each by more than any stated margin, and it's otherwise too close to tell if one is within that margin. Signs are counted likewise. A percentage is null where the mean size is within the margin. Agreement between methods doesn't show that they're right.", "quantities": [{"quantity": "its energy over the compounds into which it could split, in meV per formula unit", "methods_and_checks": ["DFT in VASP at 0 K, in small ordered cells, from structures that the learned potential PET-MAD proposed. Each functional has its own relaxations, but for HSE06, which is on the r²SCAN+rVV10 structures. For such cells it has no check against measurements."], "members": [{"member": "(001)", "r²SCAN+rVV10": 237.4, "PBEsol": 194.4, "LDA": 206.1, "HSE06": 228.3}, {"member": "(110)", "r²SCAN+rVV10": 194.8, "PBEsol": 161.1, "LDA": 166.7, "HSE06": 192.1}, {"member": "(111)", "r²SCAN+rVV10": 192.6, "PBEsol": 159.9, "LDA": 162.8, "HSE06": 194.9}], "agreement": {"margin": 1.5, "all methods": {"on_each_member's_sign": {"agree": 3, "disagree": 0}, "on_each_pair's_order": {"agree": 2, "disagree": 1}}, "PBEsol against r²SCAN+rVV10": {"on_each_member's_sign": {"agree": 3, "disagree": 0}, "on_each_pair's_order": {"agree": 2, "disagree": 0, "too_close_to_tell": 1}, "mean_difference": -36.5, "mean_absolute_difference_as_percent_of_the_mean_size": 17.5, "mean_absolute_difference_in_changes_between_members_as_percent_of_their_mean_size": 23.0}, "LDA against r²SCAN+rVV10": {"on_each_member's_sign": {"agree": 3, "disagree": 0}, "on_each_pair's_order": {"agree": 3, "disagree": 0}, "mean_difference": -29.7, "mean_absolute_difference_as_percent_of_the_mean_size": 14.3, "mean_absolute_difference_in_changes_between_members_as_percent_of_their_mean_size": 7.1}, "HSE06 against r²SCAN+rVV10": {"on_each_member's_sign": {"agree": 3, "disagree": 0}, "on_each_pair's_order": {"agree": 2, "disagree": 1}, "mean_difference": -3.17, "mean_absolute_difference_as_percent_of_the_mean_size": 2.3, "mean_absolute_difference_in_changes_between_members_as_percent_of_their_mean_size": 25.4}}}]}